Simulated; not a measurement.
{"title": "Ordered monolayers of R–PO(OH)₂ (R = benzyl) on bare Ag(111)", "method": "Plane-wave PAW DFT in VASP 6.6.1, at 0 K with no vibrations. rev-vdW-DF2 relaxed the structures, and r²SCAN+rVV10, optB88-vdW and BEEF-vdW are single points on those. The three vdW-DFs use VASP's recommended PAW datasets at 500 eV, and r²SCAN+rVV10 harder ones at 600 eV. The single points have real-space projectors, a dipole correction and on a metal a finer mesh of k-points than the relaxations. Smearing is Gaussian, of 0.15 eV on a metal and otherwise 0.03, and energies are extrapolated to none. At each density, rigid molecules with extended chains were packed from random starts, the learned potential PET-MAD-S with D3 relaxed and varied the best of those, and DFT relaxed the lowest few. The free molecule is the lowest of up to four conformers, with its chain extended. A second search on the potential began from the lowest arrangements of the heads and their protons that it had found with ethyl tails.", "known_errors": "This kind of calculation missed our marks against measured monolayers, each of which was compared at its measured density, or else at the one with the lowest energy per molecule. For 33 layers the change of work function was off by 0.5 to 0.6 eV (69 to 87%, by the functional), mostly too negative, which is about as poor as guessing one value. Only 8 of those were measured from a clean face, and there rev-vdW-DF2 was off by 0.4 eV (56%). The tilts of 22 were off by 23° (109%), mostly too large. The thicknesses of 13 were off by 18%, and the densities of 18 by 19%, both mostly too small. The energies are unchecked. A second, harder search of 55 random layers found a packing over 0.1 eV lower for 3 of them, by up to 0.3 eV (16%). It moved their changes of work function, which depend strongly on the packing, by about 0.14 eV (12%) on average, and by up to 1.6 eV. Finer k-points moved 16 layers' energies by at most 0.02 eV (0.3% on average). The layer is a perfect crystal with at most three molecules in its cell, on a flat face. So small a cell can space the heads unevenly, which overstates a layer's crowding. A real layer has disordered chains, domains and pinholes, and may rebuild the face, as thiolates do on Cu, Ag and Au by binding adatoms. The search started from the stated form of the head, with acidic protons free to move, so another form may be lower. No barrier to forming the layer, or to its falling apart, was calculated. The energies leave out the entropy that a gas loses on binding, and any solvent, so they don't by themselves say which density forms. ", "face": {"name": "bare Ag(111)", "made": "The slab was cut from the bulk crystal, with 4 atomic layers. The lowest 2 are held at the bulk's places. It keeps the lattice constants of r²SCAN+rVV10, and was relaxed again in each layer's own cell."}, "molecule": {"formula": "C₇H₉O₃P", "smiles": "OP(=O)(O)Cc1ccccc1", "R": "benzyl"}, "equation": "R–PO(OH)₂ → RPO₃H* + ½ H₂", "notation": "* marks what is on the face, and a negative energy is downhill from the clean face and the gas. A tilt is from the face's normal, and the thickness runs from the clean face's highest atom to each molecule's highest, both other than H, and is averaged over the cell's molecules. The change of work function is that of the vacuum level over the face, against that under the slab.", "layers": [{"molecules_per_nm²": 4.63, "area_per_molecule_Å²": 21.6, "molecules_in_the_cell": 2, "k_points": "5×8", "energy_of_the_equation_per_molecule_eV": {"rev-vdW-DF2": -1.48, "r²SCAN+rVV10": -1.79, "optB88-vdW": -1.82, "BEEF-vdW": -0.97}, "energy_per_area_in_rev-vdW-DF2_eV_per_nm²": -6.9, "change_of_work_function_eV": {"rev-vdW-DF2": -0.09, "r²SCAN+rVV10": 0.01, "optB88-vdW": -0.03, "BEEF-vdW": 0.12}, "work_function_of_the_clean_slab_eV": {"rev-vdW-DF2": 4.78, "r²SCAN+rVV10": 4.53, "optB88-vdW": 4.79, "BEEF-vdW": 4.65}, "tilt_of_each_tail_degrees": [22, 21], "thickness_Å": 8.2, "each_molecule's_bonds_to_the_face_Å": ["O–Ag 2.30, O–Ag 2.39, O–Ag 2.50", "O–Ag 2.30, O–Ag 2.40, O–Ag 2.53"], "packings_relaxed_with_the_potential": 236, "DFT's_other_packings_above_it_eV_per_molecule": [0.16, 0.18, 0.19]}, {"molecules_per_nm²": 3.97, "area_per_molecule_Å²": 25.2, "molecules_in_the_cell": 2, "k_points": "4×9", "energy_of_the_equation_per_molecule_eV": {"rev-vdW-DF2": -1.46, "r²SCAN+rVV10": -1.76, "optB88-vdW": -1.77, "BEEF-vdW": -0.99}, "energy_per_area_in_rev-vdW-DF2_eV_per_nm²": -5.8, "change_of_work_function_eV": {"rev-vdW-DF2": -0.48, "r²SCAN+rVV10": -0.43, "optB88-vdW": -0.46, "BEEF-vdW": -0.27}, "work_function_of_the_clean_slab_eV": {"rev-vdW-DF2": 4.8, "r²SCAN+rVV10": 4.55, "optB88-vdW": 4.81, "BEEF-vdW": 4.67}, "tilt_of_each_tail_degrees": [35, 55], "thickness_Å": 7.7, "each_molecule's_bonds_to_the_face_Å": ["O–Ag 2.29, O–Ag 2.40, O–Ag 2.40", "O–Ag 2.36, O–Ag 2.41, O–Ag 2.55"], "packings_relaxed_with_the_potential": 240, "DFT's_other_packings_above_it_eV_per_molecule": [0.0, 0.01, 0.15]}, {"molecules_per_nm²": 3.47, "area_per_molecule_Å²": 28.8, "molecules_in_the_cell": 1, "k_points": "7×8", "energy_of_the_equation_per_molecule_eV": {"rev-vdW-DF2": -1.48, "r²SCAN+rVV10": -1.79, "optB88-vdW": -1.78, "BEEF-vdW": -1.0}, "energy_per_area_in_rev-vdW-DF2_eV_per_nm²": -5.1, "change_of_work_function_eV": {"rev-vdW-DF2": -0.56, "r²SCAN+rVV10": -0.5, "optB88-vdW": -0.48, "BEEF-vdW": -0.35}, "work_function_of_the_clean_slab_eV": {"rev-vdW-DF2": 4.81, "r²SCAN+rVV10": 4.57, "optB88-vdW": 4.82, "BEEF-vdW": 4.68}, "tilt_of_each_tail_degrees": [65], "thickness_Å": 7.0, "each_molecule's_bonds_to_the_face_Å": ["O–Ag 2.27, O–Ag 2.37, O–Ag 2.55"], "packings_relaxed_with_the_potential": 236, "DFT's_other_packings_above_it_eV_per_molecule": [0.0, 0.03]}], "between_the_densities": {"molecules_per_nm²_with_the_lowest_energy_per_molecule": {"rev-vdW-DF2": 4.63, "r²SCAN+rVV10": 3.47, "optB88-vdW": 4.63, "BEEF-vdW": 3.47}, "one_density_is_within_0.05_eV_of_the_lowest_in_every_method": true, "energy_of_each_added_molecule_eV": {"from 3.47 to 3.97 per nm²": {"rev-vdW-DF2": -1.3, "r²SCAN+rVV10": -1.5, "optB88-vdW": -1.7, "BEEF-vdW": -1.0}, "from 3.97 to 4.63 per nm²": {"rev-vdW-DF2": -1.6, "r²SCAN+rVV10": -1.9, "optB88-vdW": -2.1, "BEEF-vdW": -0.8}}, "note": "An added molecule's energy is a small difference between two layers, which magnifies their errors several times."}, "structure_of_one_layer": {"molecules_per_nm²": 4.63, "cell_Å": [[-8.648, 0.0, 0.0], [0.0, -4.993, 0.0], [0.0, 0.0, 36.0]], "atoms_Å": ["Ag -2.88 -3.33 1.00 held", "Ag -1.44 -4.16 3.35 held", "Ag 0.01 -5.02 5.73", "Ag -7.21 -0.86 8.16", "Ag 0.00 -3.33 1.00 held", "Ag -7.21 -4.16 3.35 held", "Ag -5.77 -5.01 5.73", "Ag -4.34 -0.83 8.05", "Ag -1.44 -0.83 1.00 held", "Ag 0.00 -1.66 3.35 held", "Ag -7.22 -2.50 5.72", "Ag -5.74 -3.35 7.99", "Ag -5.77 -3.33 1.00 held", "Ag -4.32 -4.16 3.35 held", "Ag -2.88 -4.99 5.73", "Ag -1.41 -0.87 7.99", "Ag -7.21 -0.83 1.00 held", "Ag -5.77 -1.66 3.35 held", "Ag -4.31 -2.50 5.73", "Ag -2.89 -3.36 8.15", "Ag -4.32 -0.83 1.00 held", "Ag -2.88 -1.66 3.35 held", "Ag -1.44 -2.54 5.72", "Ag -0.02 -3.38 8.04", "O -2.09 -1.84 9.96", "P -2.77 -0.84 10.93", "O -3.86 0.02 10.24", "O -1.67 0.09 11.59", "C -3.54 -1.76 12.31", "C -3.18 -1.29 13.69", "C -2.23 -2.01 14.42", "C -1.89 -1.64 15.72", "C -2.51 -0.53 16.31", "C -3.45 0.19 15.59", "C -3.78 -0.17 14.28", "H -0.85 0.31 11.01", "H -3.23 -2.81 12.16", "H -4.63 -1.72 12.13", "H -1.77 -2.90 13.98", "H -1.15 -2.23 16.27", "H -2.25 -0.24 17.33", "H -3.93 1.06 16.03", "H -4.53 0.41 13.73", "O -8.17 -4.28 10.21", "P -7.10 -3.41 10.93", "O -6.41 -2.41 9.98", "O -6.01 -4.35 11.60", "C -7.90 -2.50 12.29", "C -7.51 -2.92 13.69", "C -8.10 -4.02 14.32", "C -7.75 -4.34 15.63", "C -6.81 -3.58 16.33", "C -6.22 -2.48 15.70", "C -6.57 -2.16 14.39", "H -5.19 -4.57 11.03", "H -8.98 -2.60 12.12", "H -7.64 -1.44 12.12", "H -8.84 -4.64 13.79", "H -8.22 -5.21 16.11", "H -6.55 -3.84 17.35", "H -5.48 -1.86 16.22", "H -6.13 -1.28 13.91"]}, "run_times": ["rev-vdW-DF2 relaxation of a molecule in VASP, with the learned potential PET-MAD-S choosing the steps, 4 runs (20 atoms): 367 to 584 s each on 32 vCPUs (AMD EPYC).", "single points of a molecule in VASP, in rev-vdW-DF2, optB88-vdW, BEEF-vdW (20 atoms): 721 s on 32 vCPUs (AMD EPYC).", "single points of a molecule in VASP, in r²SCAN+rVV10 (20 atoms): 303 s on 32 vCPUs (AMD EPYC).", "rev-vdW-DF2 relaxation of a molecule in VASP, with the learned potential PET-MAD-S choosing the steps (2 atoms): 160 s on 8 vCPUs (AMD EPYC).", "single points of a molecule in VASP, in rev-vdW-DF2, optB88-vdW, BEEF-vdW (2 atoms): 206 s on 8 vCPUs (AMD EPYC).", "single points of a molecule in VASP, in r²SCAN+rVV10 (2 atoms): 183 s on 8 vCPUs (AMD EPYC).", "search over packings with the learned potential PET-MAD-S and D3, 12 runs (48 to 66 atoms): 248 to 655 s each on 32 vCPUs (AMD EPYC, Intel Xeon).", "rev-vdW-DF2 relaxation in VASP, with the learned potential PET-MAD-S choosing the steps, 8 runs (62 to 66 atoms): 777 to 2,565 s each on 32 vCPUs (AMD EPYC, Intel Xeon).", "rev-vdW-DF2 relaxation in VASP, with the learned potential PET-MAD-S choosing the steps, 10 runs (16 to 35 atoms): 422 to 1,675 s each on 16 vCPUs (AMD EPYC, Intel Xeon).", "single points in VASP, in rev-vdW-DF2, optB88-vdW, BEEF-vdW, 3 runs (62 to 66 atoms): 1,389 to 2,042 s each on 32 vCPUs (AMD EPYC).", "single points in VASP, in rev-vdW-DF2, optB88-vdW, BEEF-vdW, 5 runs (16 to 35 atoms): 820 to 2,158 s each on 16 vCPUs (AMD EPYC, Intel Xeon).", "single points in VASP, in r²SCAN+rVV10, 6 runs (16 to 66 atoms): 1,080 to 3,283 s each on 32 vCPUs (AMD EPYC).", "single points in VASP, in rev-vdW-DF2, with spin, 2 runs (62 to 66 atoms): 420 to 791 s each on 32 vCPUs (AMD EPYC).", "search over packings with the learned potential PET-MAD-S and D3, 6 runs (28 to 35 atoms): 164 to 397 s each on 16 vCPUs (AMD EPYC, Intel Xeon).", "single points in VASP, in rev-vdW-DF2, with spin (35 atoms): 512 s on 16 vCPUs (Intel Xeon)."]}